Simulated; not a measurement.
{"formula": "TaVGe", "space_group": "P-62m", "property": "magnetic ground state among collinear orders", "method": {"name": "r²SCAN", "program": "dft", "known_error": "On metals of V to Ni other than oxides and halides in our tests, it told rightly whether a magnet has a net moment or is an antiferromagnet in 82 of 96, made strong magnets' net moments 14% too large on average, and gave moments to 13 of 22 that have no magnetic order. Its competing phases and elements may have used any of our builds. Put on one zero, their energies agreed within 0.13 meV per atom in nine of ten, but about one magnetic run in fifty ended in another state."}, "notes": ["The moments are spins alone, and a site's is that within a sphere whose radius is about 0.4 of its atom's shortest bond.", "A label such as Ge1 counts that element's sites, in the structure's order.", "The values with spin–orbit coupling rest on a further run, with no atom moved and the spins started along c. All the others leave it out.", "Moments that are too large can reverse the polarisation's sign, as they do in iron.", "In our tests r²SCAN made most magnetic metals' net moments too large, a few by over half. A weak moment can be several times too large, and even a large one may not be real."], "caution": "Some of these results are doubtful; see the notes after them.", "structure": {"cell": {"a": 6.79, "c": 3.461}, "sites": [["Ta", "3f", 0.4076, 0, 0], ["V", "3g", 0.7439, 0, 0.5], ["Ge", "1a", 0, 0, 0], ["Ge", "2d", "1/3", "2/3", 0.5]], "relaxed_in": "r²SCAN", "starting_structure": "a guess, made by putting other elements into another crystal's structure, and relaxing or resizing it with learned potentials"}, "values": {"magnetic_order": "ferromagnetic", "kind_of_order_is_decided_in_this_method": true, "net_moment_μB_per_formula_unit": 1.28, "magnetisation_T": 0.32, "site_moments_μB": {"Ta": -0.17, "V": 1.28, "Ge1": -0.04}, "spin_polarisation_at_fermi_level_percent": -40, "with_spin_orbit": {"sizes_of_spin_moments_μB": {"Ta": 0.17, "V": 1.27}, "net_spin_moment_μB_per_formula_unit": 1.27}, "without_it_on_the_same_k_points": {"sizes_of_spin_moments_μB": {"Ta": 0.17, "V": 1.27}, "net_spin_moment_μB_per_formula_unit": 1.26}, "list_of_orders": [{"order": "parallel spins", "energy_meV_per_magnetic_atom": 0}, {"order": "spins opposed in none of the V–V pairs at 3.01 Å, all at 3.46 Å and 2/3 at 4.44 Å", "energy_meV_per_magnetic_atom": 105}, {"order": "spins opposed in none of the V–V pairs at 3.01 Å, none at 3.46 Å and 2/3 at 4.44 Å (1.0 μB on V)", "energy_meV_per_magnetic_atom": 127}, {"order": "spins opposed in none of the V–V pairs at 3.01 Å, all at 3.46 Å and none at 4.44 Å (0.9 μB on V)", "energy_meV_per_magnetic_atom": 156}]}, "ground_state": {"method": "r²SCAN", "program": "dft", "energy_above_hull_meV_per_atom": 43}, "notes_on_the_results": {"notes": ["By their coarse meshes of k-points, the list's energies can be several meV off.", "The polarisation is averaged over about 0.1 eV, and is negative since it favours the minority spin.", "The crystal lies 43 meV per atom above another structure of this formula, one built by analogy with a form of TaFeGe, in space group Pnma.", "This is the lowest state found from ten collinear starts. The list's distances and energies, per V, are from rougher runs with fewer k-points, on the structure relaxed from parallel spins. With the two compared states relaxed and with the full k-points, the best other state lies 101 meV per V higher. The list leaves out further states, from +165 up."]}}